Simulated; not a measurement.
{"property": "ideal tensile strength", "host": "Pd2Si", "host_structure": "Fe2P-type", "load": "tension along [1 0 -1 0]", "series": ["Ideal strengths of Fe2P-type Pd2Si", "The ideal strength of Fe2P-type crystals in tension along [1 0 -1 0]"], "definition": "The crystal is stretched along [1 0 -1 0], which is z, with its atoms and the other five stresses relaxed. The x axis is along [-1 2 -1 0]. The ideal strength is the first peak of the true stress against the engineering strain, along a path that keeps the cell's periodicity and the symmetry that the load leaves. It is an upper bound for a crystal with no defects, and real ones usually fail far below it.", "method": "r²SCAN, PBEsol and RPBE each relaxed the crystal and followed its own path, in VASP 6.6.1 (a patched build), in a cell of 9 atoms with 1,024 k-points and Methfessel–Paxton smearing of 0.2 eV. All values are from plane waves to 600 eV and the PAW datasets Pd_sv_GW and Si. Stresses were corrected for the basis's Pulay stress. An optimiser of ours relaxed whatever the load's symmetry leaves free, until what was left should change the stress by about 1% or 0.02 GPa, though a point, even the peak, can be some 6% high where the crystal is about to give way. The highest point was then nudged, within that symmetry, and relaxed again more tightly. A fall of under 2% or 0.12 GPa isn't counted as a peak. The peak is the highest calculated point, so its strain can be off by half a step, and its stress can be about 2% low. The runs had no spin, and at the highest stress a start from parallel moments found no lower state. r²SCAN's path was tested near its highest stress, and further back if it was unstable there. The test took the phonons by finite displacements (Phonopy), at the 2 wavevectors of a supercell of 18 atoms with 216 k-points, and long waves in every direction from the elastic constants under that stress. It misses instabilities at other wavevectors, and any that has healed by that strain. Wavevectors are in the conventional cell's reciprocal vectors. A long wave's stiffness isn't given where a phonon at Γ is imaginary. There is no spin–orbit coupling, zero-point motion or temperature.", "known_errors": "On the cases calculated so far, the main method missed its check against published measurements, most of them taken from abstracts or at second hand: the limit in tension should be at least the strength of the best whiskers, nanowires and sheets, and was 2.4 times that at the median of 31 axes. But it was over 10% below in 5, mostly fcc metals along [1 1 0], whose measurements are themselves doubtful. Over all, the order was right in 84% of the pairs whose measurements differ by over 30%. In a sample of cases, a finer k-mesh with less smearing moved most peaks by under 1%, but several metals' by up to 7%. Where a curve pauses, the mesh can also decide whether that pause counts as the first peak, and so change the value severalfold. Single points in a second code, our DFT code, on the same structures gave most peak stresses within 2%, and all over 1 GPa within 6%. A metal's first slope is less certain than its peak. ", "doubts": ["Some of these results are doubtful; see the notes after them."], "peak_stress_GPa": {"r2SCAN": 15.2, "PBEsol": 18.7, "RPBE": 11.8}, "agreement": "The methods span 6.9 GPa, or 45% of their mean size.", "strain_at_the_peak_percent": {"r2SCAN": 50.0, "PBEsol": 52.5, "RPBE": 47.5}, "how_the_path_ends": {"r2SCAN, PBEsol and RPBE": "The stress passes through a smooth peak."}, "earlier_instability": "In r²SCAN the path becomes unstable at about 4.0% strain and 4.18 GPa, which is 28% of its highest stress, by a soft phonon at q = (0, 0, 0.5). Beyond that the crystal would leave this path. It may fail there, or turn into a less symmetric form that carries more, which wasn't followed.", "peak_stress_over_modulus_under_this_load_r2SCAN": 0.15, "unstrained_crystal": {"space_group": "P-62m (189)", "conventional_cell_to_which_the_indices_refer": {"r2SCAN": {"a_ang": 6.476, "c_ang": 3.498, "gamma": 120.0}, "PBEsol": {"a_ang": 6.469, "c_ang": 3.449, "gamma": 120.0}, "RPBE": {"a_ang": 6.57, "c_ang": 3.543, "gamma": 120.0}}, "modulus_under_this_load_from_the_elastic_constants_r2SCAN_GPa": 101, "the_same_from_a_parabola_through_the_path's_first_three_points_r2SCAN_GPa": 103, "structure_r2SCAN": {"cell_ang": [[-3.238, 0.0, 5.609], [6.476, 0.0, 0.0], [0.0, 3.498, 0.0]], "atoms_ang": ["Pd -0.858 0.000 1.485", "Pd 1.715 0.000 0.000", "Pd 2.381 0.000 4.123", "Pd -1.964 1.749 3.402", "Pd 3.929 1.749 0.000", "Pd 1.274 1.749 2.206", "Si 3.238 0.000 1.870", "Si 0.000 0.000 3.739", "Si 0.000 1.749 0.000"]}}, "path_r2SCAN": {"columns": ["strain_percent", "stress_GPa", "energy_meV_per_atom", "volume_change_percent", "strain_along_x_percent", "strain_along_y_percent", "the_Pd–Si_bond_that_stretches_most_ang"], "rows": ["0.0 | 0.0 | 0.0 | 0.0 | 0.0 | 0.0 | 2.411", "1.0 | 1.05 | 0.5 | 0.1 | -0.3 | -0.5 | 2.424", "2.5 | 2.66 | 2.9 | 0.4 | -0.7 | -1.4 | 2.443", "5.0 | 5.14 | 11.3 | 0.9 | -1.0 | -3.0 | 2.476", "7.5 | 7.05 | 24.1 | 1.2 | -0.7 | -5.2 | 2.516", "10.0 | 8.69 | 40.5 | 1.6 | -0.3 | -7.4 | 2.559", "12.5 | 9.33 | 58.7 | 1.6 | 0.6 | -10.2 | 2.62", "15.0 | 10.1 | 77.7 | 1.8 | 1.1 | -12.4 | 2.692", "17.5 | 11.1 | 98.3 | 2.4 | 1.2 | -13.9 | 2.777", "20.0 | 11.8 | 120.4 | 3.1 | 1.1 | -15.1 | 2.879", "22.5 | 12.1 | 143.1 | 3.8 | 0.8 | -15.9 | 2.997", "25.0 | 12.1 | 165.7 | 4.7 | 0.3 | -16.5 | 3.117", "27.5 | 12.1 | 188.0 | 5.6 | -0.2 | -17.0 | 3.231", "30.0 | 12.1 | 210.1 | 6.5 | -0.8 | -17.4 | 3.34", "32.5 | 12.3 | 232.2 | 7.4 | -1.5 | -17.7 | 3.448", "35.0 | 12.6 | 254.4 | 8.5 | -2.0 | -18.0 | 3.557", "37.5 | 13.0 | 277.1 | 9.7 | -2.4 | -18.3 | 3.666", "40.0 | 13.4 | 300.3 | 10.8 | -2.8 | -18.6 | 3.773", "42.5 | 13.8 | 324.0 | 12.1 | -3.0 | -18.9 | 3.88", "45.0 | 14.3 | 348.4 | 13.4 | -3.2 | -19.2 | 3.989", "47.5 | 14.8 | 373.5 | 14.9 | -3.3 | -19.5 | 4.106", "50.0 | 15.2 | 399.3 | 16.6 | -3.1 | -19.7 | 4.232", "52.5 | 15.0 | 425.4 | 18.8 | -2.7 | -19.9 | 4.381", "55.0 | 14.8 | 450.7 | 21.0 | -2.1 | -20.3 | 4.526"]}, "tests_of_stability_r2SCAN": {"columns": ["strain_percent", "lowest_phonon", "stiffness_of_the_softest_long_wave_GPa"], "rows": ["5.0 | 0.57i THz at q = (0, 0, 0.5) | 11.6", "7.5 | 0.99i THz at q = (0, 0, 0.5) | 3.8", "12.5 | 0.89i THz at q = (0, 0, 0.5) | -1.3", "20.0 | 0.55i THz at Γ | –", "30.0 | 1.33i THz at q = (0, 0, 0.5) | –", "47.5 | 1.88i THz at Γ | –"]}, "path_PBEsol_strain_percent_and_stress_GPa": "0.0 0.0; 1.0 1.15; 2.5 2.83; 5.0 4.94; 7.5 7.06; 10.0 8.24; 12.5 9.52; 15.0 10.8; 17.5 12.4; 20.0 13.4; 22.5 13.9; 25.0 14.0; 27.5 14.1; 30.0 14.1; 32.5 14.2; 35.0 14.6; 37.5 15.0; 40.0 15.5; 42.5 16.3; 45.0 17.2; 47.5 17.9; 50.0 18.5; 52.5 18.7; 53.8 18.7; 55.0 14.4", "path_RPBE_strain_percent_and_stress_GPa": "0.0 -0.01; 1.0 0.91; 2.5 2.24; 5.0 4.27; 7.5 5.93; 10.0 7.32; 12.5 7.96; 15.0 8.61; 17.5 9.49; 20.0 10.2; 22.5 10.4; 25.0 10.5; 27.5 10.6; 30.0 10.5; 32.5 10.6; 35.0 10.8; 37.5 11.1; 40.0 11.3; 42.5 11.5; 45.0 11.7; 47.5 11.8; 50.0 11.7; 52.5 11.6", "at_the_highest_stress_r2SCAN": {"space_group": "Amm2 (38)", "stresses_xx_yy_zz_yz_xz_xy_GPa_tension_positive": [-0.02, 0.01, 15.2, 0.0, 0.0, 0.0], "bonds_in_the_cell_with_their_lengths_unstrained_and_here_ang": ["2 Pd–Si: 2.41 to 4.23", "2 Pd–Si: 2.55 to 4.21", "4 Pd–Pd: 2.85 to 3.94", "4 Pd–Si: 2.65 to 3.47", "4 Pd–Pd: 2.85 to 3.40", "2 Pd–Si: 2.41 to 2.65", "4 Pd–Pd: 2.82 to 3.06", "5 more sets", "2 Pd–Si: 2.45 to 2.28", "4 Pd–Si: 2.65 to 2.39", "1 Pd–Si: 2.55 to 2.22"], "new_neighbours_ang": ["3 Pd–Pd: 2.81", "1 Si–Si: 2.81"], "structure": {"cell_ang": [[-3.136, 0.0, 8.413], [6.273, 0.0, 0.0], [0.0, 2.808, 0.0]], "atoms_ang": ["Pd -0.899 0.000 2.060", "Pd 1.480 0.000 0.000", "Pd 2.237 0.000 6.353", "Pd -1.393 1.404 4.739", "Pd 3.730 1.404 0.000", "Pd 1.743 1.404 3.674", "Si 2.985 0.000 2.187", "Si -0.152 0.000 6.226", "Si -0.322 1.404 0.000"]}}, "notes_on_the_results": {"doubts": ["In RPBE the structure changes abruptly, or the stress dips, just past 27.5% strain and 10.6 GPa, so its highest stress may be another form's."]}, "run_times": ["r²SCAN relaxation of the crystal, in VASP (9 atoms): 1,000 s on 32 vCPUs (Intel Xeon).", "r²SCAN relaxations along the path, in VASP, 7 runs (9 atoms): 1,339 to 2,088 s each on 32 vCPUs (AMD EPYC, Intel Xeon).", "r²SCAN single point at the peak, and a trial of moments, in VASP (9 atoms): 805 s on 32 vCPUs (AMD EPYC).", "r²SCAN phonons and stiffness of the unstrained crystal, in VASP (18 atoms): 6,160 s on 32 vCPUs (Intel Xeon).", "r²SCAN phonons and stiffness of the strained crystal, in VASP, 6 runs (18 atoms): 6,026 to 18,930 s each on 32 vCPUs (AMD EPYC, Intel Xeon).", "PBEsol relaxation of the crystal, in VASP (9 atoms): 228 s on 32 vCPUs (Intel Xeon).", "PBEsol relaxations along the path, in VASP, 6 runs (9 atoms): 1,008 to 2,118 s each on 32 vCPUs (AMD EPYC, Intel Xeon).", "RPBE relaxation of the crystal, in VASP (9 atoms): 246 s on 32 vCPUs (Intel Xeon).", "RPBE relaxations along the path, in VASP, 5 runs (9 atoms): 510 to 1,373 s each on 32 vCPUs (AMD EPYC, Intel Xeon)."]}